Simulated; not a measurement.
{"formula": "SrAsF5", "space_group": "Pbcm", "property": "orbital make-up of the electronic states", "method": {"name": "r²SCAN, with Löwdin's projections of the states", "program": "our DFT code", "known_error": "In our tests on 61 crystals, our DFT code and VASP agreed within 0.05 eV on a centre and 1 point on a share nine times in ten, but another choice of orbitals often changes a share by 10 to 60% of itself, and typically moves a centre by 0.1 eV, or by 0.3 for an early metal's d and 0.7 for a metal's p."}, "notes": ["Our DFT code projects the states on free atoms' orbitals, made orthogonal by Löwdin's method, and our own script averages over energy, so counts and shares are approximate.", "A shell's centre is the mean energy of the middle 80% of its filled states, over all its element's atoms, and its marks are the means around their 10% and 90% points. Its count includes its share of the bonds, so a formally empty shell has one too.", "What a shell has below the lowest energy that is counted, as in the 2s bands of N, O and F, is left out, so its count can be short.", "Energies are from the valence-band top, and states are counted down to −12 eV, or −17 for As 4s. A shell may have gaps between its marks, so its centre is a mean and needn't be a level. Weight in a distant band can pull a mark far out, and the centre too.", "The shares of the highest filled and the lowest empty state are means over any states that are degenerate with them. Those within 0.3 eV can differ, since a flatter band nearby can outweigh that state.", "The rest of the states lies in shells that aren't named, such as most elements' outer s, or in no orbital, as between the atoms. Most metals' empty p shells aren't projected on, so their neighbours' counts and shares take in part of that weight.", "The empty d shell of Sr is projected on for the shares, and not for the counts.", "The d shell of Sr is wide enough to take in part of the neighbours' states, so its weight in the filled states can be too high.", "The remaining notes are on the crystal's structure and ground state.", "The gap of a halide in r²SCAN is typically 25 to 35% too narrow, by our tests."], "values": {"filled_shells": {"As 4s": {"electrons_per_atom": 1.6, "centre_eV": -6.58, "lower_mark_eV": -9.7, "upper_mark_eV": -0.2}, "As 4p": {"electrons_per_atom": 1.3, "centre_eV": -4.34, "lower_mark_eV": -5.6, "upper_mark_eV": -0.3}, "F 2p": {"electrons_per_atom": 5.6, "centre_eV": -3.26, "lower_mark_eV": -5.5, "upper_mark_eV": -1.9}}, "shares_within_0.3_eV_of_the_valence_band_top_percent": {"F 2p": 57, "As 4s": 25, "As 4p": 14, "Sr 4d": 2, "the rest": 2}, "shares_within_0.3_eV_of_the_conduction_band_bottom_percent": {"As 4p": 54, "F 2p": 13, "Sr 4d": 12, "As 4s": 2, "the rest": 18}, "shares_of_the_highest_filled_state_percent": {"F 2p": 57, "As 4s": 27, "As 4p": 14, "the rest": 1}, "shares_of_the_lowest_empty_state_percent": {"As 4p": 52, "Sr 4d": 15, "F 2p": 14, "As 4s": 3, "the rest": 16}}, "structure": {"cell": {"a": 4.407, "b": 8.725, "c": 10.788}, "sites": [["Sr", "4c", -0.0096, 0.25, 0], ["As", "4d", 0.3697, 0.5653, 0.25], ["F", "4d", 0.089, 0.7144, 0.25], ["F", "8e", 0.0982, 0.0108, 0.6176], ["F", "8e", 0.5257, 0.6968, 0.1153]], "relaxed_in": "r²SCAN", "starting_structure": "a guess, made by putting other elements into another crystal's structure, and relaxing or resizing it with learned potentials"}, "ground_state": {"method": "r²SCAN", "program": "our DFT code", "energy_above_hull_meV_per_atom": 28, "magnetic_order": "none"}, "run_times": {"this_property": ["Our DFT code, r²SCAN single point with density of states, 2 runs (28 atoms, 54 k-points, 546-point k-mesh for the density of states): 43 to 50 s each on 16 vCPUs (AMD EPYC).", "Of these, the runs added for the analysis of the shells (methods run: r²SCAN) used 13 vCPU-minutes.", "Of these, the runs added for the analysis of the band edges (methods run: r²SCAN) used 11 vCPU-minutes.", "A calculation may also rest on runs that weren't added for it."]}}